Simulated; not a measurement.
{"material": "F-43m BN(100) on I4/m Ba₂CaWO₆(001)", "family": "junctions of semiconductors and insulators", "design": {"substrate": "Ba2CaWO6", "film": "BN F-43m", "fit": 1}, "method": "One abrupt interface between two stoichiometric slabs in vacuum, at 0 K, with the film strained to the substrate. Indices are on the axes of each space group's standard setting. Each crystal was relaxed beforehand in r²SCAN+rVV10 in VASP. The learned potential PET-MAD ranked its faces and endings, and with D3 chose the arrangement, and but for magnetic metals and some other magnets set the film's thinning and inner displacements and each slab's far face, which DFT holds as they are. r²SCAN+rVV10 in our DFT code (PAW, 480 eV, dipole correction) relaxed up to 6 Å on each side of the interface, and the same atoms of each slab alone, for up to three pairs of endings. The values are those of the pair with the highest work of separation less the cost of its two cuts, which is the potential's less what the bare slabs gain in DFT. Band edges are those of the unstrained bulk crystals in HSE06, plus any spin–orbit shift from r²SCAN in VASP, lined up by the atoms' potentials in each slab's middle, and followed to the interface along any field there.", "check_against_measurements": {"summary": "The valence offsets were compared with published measurements on 103 pairs, whatever face was measured, and the conduction offsets on 40, many of them derived from measured gaps. They were 0.91 and 0.93 eV off (root mean square). Half of the valence offsets were within 0.38 eV, but 19 missed by over 1 eV, and the worst by 3.9 eV. Sorted afterwards, those with a face that is said to be made neutral by a partly filled plane, or with a warning of a field, did no better than predicting no change, and those with a gap of over 6 eV were about 1.2 eV off. The work and the dipole are unchecked. About a fifth of the library was added after this comparison: most of its magnets, ordered alloys and semimetals, every crystal of over 24 atoms, and those with Pr, Nd or a noble gas.", "properties": {"valence offset": {"bar": "missed, with a mean error in a change of 0.92 eV, against a bar of 0.35 and 1.76 for predicting no change", "least_change_taken_as_resolved": "0.95 eV"}, "conduction offset": {"bar": "missed, with a mean error in a change of 0.70 eV, against a bar of 0.35 and 1.42 for predicting no change", "least_change_taken_as_resolved": "0.95 eV"}}}, "known_limit": "Our DFT code often warns that a k-mesh, which is shifted off Γ, lacks the crystal's symmetry. For 107 bulk crystals with that warning, the HSE06 gaps were within 0.1 eV of VASP's. Its effect on the slabs is untested.", "warnings": ["Nothing tests how far the two crystals would react in time, or whether this interface could be grown. Other faces, endings or oxygen contents can give very different values."], "caution": "Some of these results are doubtful; see the notes after them.", "substrate": {"formula": "Ba2CaWO6", "space_group": "I4/m", "lattice_lengths_A": [5.925, 5.925, 8.382], "face": "(001)", "cells_in_the_ending": 1, "outer_planes_before_relaxing": "CaWO₄, Ba₂O at 2.0 Å, O at 2.3 Å", "on_the_relaxed_bare_face": "each element's outermost atom lies at a depth of 0.0 Å for Ca, 0.2 Å for O, 0.4 Å for W and 2.2 Å for Ba", "hse06_gap_eV": 4.25, "r2scan_rvv10_gap_without_spin_orbit_coupling_eV": 3.27, "spin_orbit_coupling_included": true, "bare_ionisation_energy_eV": 6.33, "bare_electron_affinity_eV": 2.08}, "film": {"formula": "BN", "space_group": "F-43m", "lattice_lengths_A": [3.611, 3.611, 3.611], "face": "(100)", "cells_in_the_ending": 2, "outer_planes_before_relaxing": "B, N₂ at 0.9 Å, B₂ at 1.8 Å, N₂ at 2.7 Å", "on_the_relaxed_bare_face": "each element's outermost atom lies at a depth of 0.0 Å for B and 0.4 Å for N", "note": "The lattice lengths are the unstrained crystal's, and the bare levels the strained film's.", "hse06_gap_eV": 5.79, "r2scan_rvv10_gap_without_spin_orbit_coupling_eV": 4.96, "spin_orbit_coupling_included": false, "bare_ionisation_energy_eV": 6.79, "bare_electron_affinity_eV": 1.0}, "fit": "10 cells of BN(100) on 2 of Ba₂CaWO₆(001), with [02-1] along [110], in 70.2 Å² and 260 atoms; the film is strained by +3.8% and +3.8% in the plane and −1.8% along its normal", "values": {"valence_offset_eV": 1.9, "conduction_offset_eV": 3.45, "work_of_separation_J_per_m2": 2.32, "shortest_distance_across_A": 1.38, "interface_dipole_eV": 2.36, "alignment": "staggered (type II), with the lower conduction edge in Ba₂CaWO₆ and the higher valence edge in BN"}, "standard_errors": {}, "definitions": {"valence_offset_eV": "The film's valence edge less the substrate's.", "conduction_offset_eV": "The film's conduction edge less the substrate's.", "work_of_separation_J_per_m2": "The energy to part the interface into two relaxed slabs, with the film still strained.", "shortest_distance_across_A": "The shortest distance between an atom of the substrate and one of the film.", "interface_dipole_eV": "How far joining raises the film's levels against the substrate's, from where a common vacuum level puts them."}, "search": ["the learned potential PET-MAD, with D3's dispersion, relaxed 64 placings of 4 pairs of endings, and has a work of separation of 2.53 J/m² for this one", "Ba₂CaWO₆ ends, before relaxing and in one cell of its face, in CaWO₄, Ba₂O at 2.0 Å, O at 2.3 Å", "BN(100) is made neutral by a partly filled outer plane, and ends, before relaxing and in 2 cells of its face, in B, N₂ at 0.9 Å, B₂ at 1.8 Å, N₂ at 2.7 Å"], "other_endings": ["in the same DFT with Ba₂CaWO₆ ending in Ba₂O, O at 0.3 Å, CaWO₄ at 2.3 Å, which ranks 0.32 J/m² behind: valence offset +2.23 eV, conduction offset +3.77 eV, dipole +3.75 eV and work of separation 2.01 J/m², with a bare ionisation energy of 5.27 eV for Ba₂CaWO₆ and B–O nearest across (its joined cell's furthest atom, of O, moved 0.91 Å)"], "bonding": "shortest distance across 1.38 Å (B–O, the film's atom first); contacts within 1.17 times their covalent radii and 0.7 Å of both atoms' shortest: B–O 7.1 per nm² at 1.38–1.48 Å, N–W 2.8 per nm² at 2.08–2.09 Å, N–Ca 10.0 per nm² at 2.33–2.86 Å, B–Ca 4.3 per nm² at 2.94–3.02 Å", "structure": {"cell_A": [[5.925, 5.925, 0.0], [-5.925, 5.925, 0.0], [0.0, 0.0, 48.0]], "symbols": "O Ba Ba O Ca W O O O O O Ba Ba O Ca W O O O O O Ba Ba O Ca W O O O O O Ba Ba O Ca W O O O O O Ba Ba O Ca W O O O O O Ba Ba O Ca W O O O O O Ba Ba O Ca W O O O O O Ba Ba O Ca W O O O O O Ba Ba O Ca W O O O O O Ba Ba O Ca W O O O O B N N B B N N B B N N B B N N B B N N B B N N B B N N B B N N B B N N B B N N B B N N B B N N B B N N B B N N B B N N B B N N B B N N B B N N B B N N B B N N B B N N B B N N B B N N B B N N B B N N B B N N B B N N B B N N B B N N B B N N B B N N B B N N B B N N B B N N B B N N B B N N B B N N B B N N B B N N B B N N B", "substrate_atoms": 100, "positions_from_the_learned_potential_A": [[0.26, 11.51, 7.07], [-3.17, 5.88, 7.37], [-0.04, 3.11, 7.36], [2.94, 3.07, 7.42], [5.88, 5.93, 9.3], [2.94, 2.95, 9.34], [-1.44, 10.04, 9.4], [1.4, 1.8, 9.29], [1.78, 4.49, 9.46], [-1.84, 7.34, 9.27], [-2.97, 8.79, 11.27], [0.01, 2.97, 11.48], [-2.96, 5.93, 11.49], [-0.01, 0.01, 11.63], [-2.96, 8.89, 13.55], [0.0, 0.0, 13.55], [-4.53, 7.24, 13.55], [4.53, 4.61, 13.55], [-1.32, 7.32, 13.55], [1.32, 4.53, 13.55], [0.0, 0.0, 15.47], [-2.96, 5.92, 15.64], [0.0, 2.96, 15.64], [2.96, 2.96, 15.82], [0.0, 0.0, 17.74], [2.96, 2.96, 17.74], [-1.57, 10.21, 17.74], [1.57, 1.64, 17.74], [1.64, 4.36, 17.74], [-1.64, 7.49, 17.74], [2.96, 2.96, 19.66], [0.0, 2.96, 19.83], [-2.96, 5.92, 19.83], [0.0, 0.0, 20.01], [2.94, 2.98, 21.88], [-0.01, 0.02, 21.93], [-4.51, 7.23, 21.99], [4.54, 4.59, 21.94], [-1.37, 7.3, 21.97], [1.31, 4.53, 21.91], [-5.91, 5.92, 23.89], [-2.95, 5.78, 23.81], [-0.0, 2.97, 24.12], [2.91, 3.46, 24.23], [-5.48, 5.77, 26.38], [-2.7, 9.1, 26.03], [-0.9, 9.6, 26.39], [1.53, 2.1, 26.29], [2.16, 4.82, 26.36], [-2.02, 7.44, 25.61], [0.26, 5.59, 7.07], [2.76, 5.88, 7.37], [-0.04, 9.03, 7.36], [-2.98, 3.07, 7.42], [-0.04, 5.93, 9.3], [2.94, 8.88, 9.34], [-1.44, 4.11, 9.4], [1.4, 7.72, 9.29], [-4.14, 4.49, 9.46], [4.09, 7.34, 9.27], [2.96, 8.79, 11.27], [0.01, 8.89, 11.48], [2.97, 5.93, 11.49], [-0.01, 5.94, 11.63], [-2.96, 2.96, 13.55], [0.0, 5.92, 13.55], [1.4, 7.24, 13.55], [-1.4, 4.61, 13.55], [-1.32, 1.4, 13.55], [1.32, 10.45, 13.55], [0.0, 5.92, 15.47], [2.96, 5.92, 15.64], [0.0, 8.89, 15.64], [-2.96, 2.96, 15.82], [0.0, 5.92, 17.74], [-2.96, 2.96, 17.74], [-1.57, 4.28, 17.74], [1.57, 7.57, 17.74], [-4.28, 4.36, 17.74], [4.28, 7.49, 17.74], [-2.96, 2.96, 19.66], [0.0, 8.89, 19.83], [2.96, 5.92, 19.83], [0.0, 5.92, 20.01], [2.97, 8.85, 21.87], [-0.03, 5.88, 21.93], [1.34, 7.26, 22.0], [-1.43, 4.57, 21.86], [-1.32, 1.38, 21.92], [1.32, 10.43, 21.96], [-0.11, 5.77, 23.85], [2.9, 6.0, 23.87], [-0.04, 8.9, 23.78], [-2.61, 2.7, 24.22], [-0.43, 6.14, 26.38], [2.69, 8.58, 26.0], [-1.6, 4.05, 26.21], [1.29, 7.52, 25.62], [-4.15, 4.2, 25.66], [4.01, 7.1, 26.3], [2.39, 7.8, 40.93], [-1.2, 9.6, 40.58], [1.24, 8.38, 40.58], [-0.58, 10.77, 39.69], [1.8, 9.58, 39.69], [0.6, 10.16, 38.8], [-0.57, 7.82, 38.8], [2.39, 7.81, 37.91], [0.02, 8.99, 37.91], [-1.17, 9.58, 37.03], [1.2, 8.4, 37.03], [-0.58, 10.77, 36.15], [1.79, 9.58, 36.15], [0.61, 10.17, 35.26], [-0.58, 7.8, 35.26], [2.39, 7.8, 34.38], [0.02, 8.99, 34.38], [-1.17, 9.58, 33.49], [1.2, 8.4, 33.49], [0.61, 7.21, 32.6], [1.79, 9.58, 32.6], [0.61, 10.17, 31.72], [-0.58, 7.8, 31.72], [2.39, 7.81, 30.83], [0.02, 8.99, 30.82], [-1.2, 9.58, 29.96], [1.24, 8.39, 29.93], [0.64, 7.22, 29.02], [1.78, 9.62, 29.03], [0.57, 10.14, 28.22], [-0.51, 7.88, 28.17], [-0.19, 9.14, 27.58], [-4.72, 5.43, 40.93], [3.53, 7.23, 40.58], [0.05, 0.08, 40.58], [-1.76, 2.47, 39.69], [0.61, 1.29, 39.69], [-0.58, 1.86, 38.8], [4.17, 5.45, 38.8], [-4.72, 5.44, 37.91], [4.76, 6.62, 37.91], [3.57, 7.21, 37.03], [0.02, 0.1, 37.03], [-1.76, 2.47, 36.15], [0.61, 1.29, 36.15], [-0.58, 1.88, 35.26], [4.16, 5.44, 35.26], [-4.72, 5.44, 34.38], [4.76, 6.62, 34.38], [3.57, 7.21, 33.49], [0.02, 0.1, 33.49], [-0.58, 10.77, 32.6], [0.61, 1.29, 32.6], [-0.58, 1.88, 31.72], [4.16, 5.44, 31.72], [-4.72, 5.43, 30.84], [4.75, 6.62, 30.84], [3.54, 7.23, 29.96], [0.01, 0.09, 30.0], [-0.61, 10.81, 29.08], [0.55, 1.26, 29.1], [-0.6, 1.81, 28.25], [4.2, 5.51, 28.22], [4.5, 6.77, 27.6], [-1.17, 6.62, 40.93], [1.16, 2.49, 40.58], [-2.32, 7.19, 40.58], [1.79, 3.66, 39.69], [-1.76, 8.4, 39.69], [2.97, 3.05, 38.8], [-4.12, 6.64, 38.8], [-1.17, 6.62, 37.91], [-3.54, 7.81, 37.91], [1.2, 2.47, 37.03], [-2.35, 7.21, 37.03], [1.79, 3.66, 36.15], [-1.76, 8.4, 36.15], [2.98, 3.07, 35.26], [-4.13, 6.62, 35.26], [-1.17, 6.62, 34.38], [-3.54, 7.8, 34.38], [1.2, 2.47, 33.49], [-2.35, 7.21, 33.49], [-2.95, 6.03, 32.6], [-1.76, 8.4, 32.6], [2.98, 3.07, 31.72], [-4.13, 6.62, 31.72], [-1.15, 6.63, 30.84], [-3.53, 7.81, 30.84], [1.19, 2.47, 29.98], [-2.34, 7.21, 29.96], [-2.95, 6.01, 29.08], [-1.75, 8.35, 29.05], [-3.0, 8.82, 28.12], [-4.14, 6.58, 28.26], [-3.86, 7.75, 27.57], [3.57, 4.25, 40.93], [-0.02, 6.04, 40.58], [2.42, 4.82, 40.58], [0.61, 7.21, 39.69], [2.98, 6.03, 39.69], [1.78, 6.6, 38.8], [0.62, 4.27, 38.8], [3.57, 4.25, 37.91], [1.2, 5.44, 37.91], [0.02, 6.03, 37.03], [2.39, 4.84, 37.03], [0.61, 7.21, 36.15], [2.98, 6.03, 36.15], [1.79, 6.62, 35.26], [0.61, 4.25, 35.26], [3.57, 4.25, 34.38], [1.2, 5.44, 34.38], [0.02, 6.03, 33.49], [2.39, 4.84, 33.49], [1.79, 3.66, 32.6], [2.98, 6.03, 32.6], [1.79, 6.62, 31.72], [0.61, 4.25, 31.72], [3.57, 4.24, 30.84], [1.21, 5.44, 30.84], [0.03, 6.04, 29.97], [2.42, 4.82, 29.98], [1.74, 3.66, 29.06], [3.0, 6.03, 29.05], [1.79, 6.56, 28.18], [0.66, 4.34, 28.24], [1.56, 5.26, 27.59], [0.02, 3.06, 40.93], [-3.57, 4.86, 40.58], [-1.13, 3.64, 40.58], [-2.95, 6.03, 39.69], [-0.57, 4.84, 39.69], [-1.77, 5.42, 38.8], [-2.94, 3.08, 38.8], [0.02, 3.07, 37.91], [-2.35, 4.25, 37.91], [-3.54, 4.84, 37.03], [-1.17, 3.66, 37.03], [-2.95, 6.03, 36.15], [-0.58, 4.84, 36.15], [-1.76, 5.44, 35.26], [-2.95, 3.07, 35.26], [0.02, 3.07, 34.38], [-2.35, 4.25, 34.38], [-3.54, 4.84, 33.49], [-1.17, 3.66, 33.49], [-1.76, 2.47, 32.6], [-0.58, 4.84, 32.6], [-1.76, 5.44, 31.72], [-2.95, 3.07, 31.72], [0.02, 3.07, 30.85], [-2.35, 4.25, 30.82], [-3.54, 4.83, 29.96], [-1.15, 3.65, 29.96], [-1.7, 2.47, 29.05], [-0.51, 4.87, 29.08], [-1.75, 5.44, 28.26], [-2.9, 3.19, 28.03], [-2.07, 4.29, 27.48]], "relaxed_positions_A": [[0.26, 11.51, 7.07], [-3.17, 5.88, 7.37], [-0.04, 3.11, 7.36], [2.94, 3.07, 7.42], [5.88, 5.93, 9.3], [2.94, 2.95, 9.34], [-1.44, 10.04, 9.4], [1.4, 1.8, 9.29], [1.78, 4.49, 9.46], [-1.84, 7.34, 9.27], [-2.97, 8.79, 11.27], [0.01, 2.97, 11.48], [-2.96, 5.93, 11.49], [-0.01, 0.01, 11.63], [-2.96, 8.89, 13.55], [0.0, 0.0, 13.55], [-4.53, 7.24, 13.55], [4.53, 4.61, 13.55], [-1.32, 7.32, 13.55], [1.32, 4.53, 13.55], [0.0, 0.0, 15.47], [-2.96, 5.92, 15.64], [0.0, 2.96, 15.64], [2.96, 2.96, 15.82], [0.0, 0.0, 17.74], [2.96, 2.96, 17.74], [-1.57, 10.21, 17.74], [1.57, 1.64, 17.74], [1.64, 4.36, 17.74], [-1.64, 7.49, 17.74], [2.96, 2.96, 19.66], [0.0, 2.96, 19.83], [-2.96, 5.92, 19.83], [0.0, 0.0, 20.01], [2.94, 2.97, 21.92], [0.0, 0.02, 21.95], [-4.49, 7.22, 21.96], [4.54, 4.6, 21.91], [-1.36, 7.3, 21.96], [1.31, 4.53, 21.85], [-5.91, 5.93, 23.88], [-2.93, 5.69, 23.87], [-0.04, 2.98, 24.27], [2.87, 3.52, 24.22], [-5.45, 5.79, 26.41], [-2.67, 9.13, 26.0], [-0.91, 9.68, 26.37], [1.58, 2.13, 26.25], [2.19, 4.88, 26.29], [-1.95, 7.52, 25.46], [0.26, 5.59, 7.07], [2.76, 5.88, 7.37], [-0.04, 9.03, 7.36], [-2.98, 3.07, 7.42], [-0.04, 5.93, 9.3], [2.94, 8.88, 9.34], [-1.44, 4.11, 9.4], [1.4, 7.72, 9.29], [-4.14, 4.49, 9.46], [4.09, 7.34, 9.27], [2.96, 8.79, 11.27], [0.01, 8.89, 11.48], [2.97, 5.93, 11.49], [-0.01, 5.94, 11.63], [-2.96, 2.96, 13.55], [0.0, 5.92, 13.55], [1.4, 7.24, 13.55], [-1.4, 4.61, 13.55], [-1.32, 1.4, 13.55], [1.32, 10.45, 13.55], [0.0, 5.92, 15.47], [2.96, 5.92, 15.64], [0.0, 8.89, 15.64], [-2.96, 2.96, 15.82], [0.0, 5.92, 17.74], [-2.96, 2.96, 17.74], [-1.57, 4.28, 17.74], [1.57, 7.57, 17.74], [-4.28, 4.36, 17.74], [4.28, 7.49, 17.74], [-2.96, 2.96, 19.66], [0.0, 8.89, 19.83], [2.96, 5.92, 19.83], [0.0, 5.92, 20.01], [2.97, 8.85, 21.9], [-0.03, 5.87, 21.94], [1.34, 7.25, 21.98], [-1.45, 4.58, 21.81], [-1.31, 1.39, 21.88], [1.33, 10.43, 21.92], [-0.11, 5.72, 23.83], [2.91, 6.04, 23.86], [-0.02, 8.91, 23.78], [-2.63, 2.71, 24.24], [-0.43, 6.22, 26.39], [2.65, 8.54, 26.06], [-1.65, 4.15, 26.16], [1.29, 7.5, 25.51], [-4.21, 4.14, 25.65], [4.09, 7.18, 26.25], [2.41, 7.88, 40.91], [-1.18, 9.67, 40.56], [1.26, 8.45, 40.56], [-0.55, 10.84, 39.68], [1.82, 9.66, 39.68], [0.62, 10.23, 38.78], [-0.54, 7.9, 38.78], [2.41, 7.88, 37.89], [0.04, 9.06, 37.89], [-1.14, 9.66, 37.02], [1.23, 8.47, 37.02], [-0.55, 10.84, 36.13], [1.82, 9.66, 36.13], [0.63, 10.25, 35.25], [-0.55, 7.88, 35.25], [2.41, 7.88, 34.36], [0.04, 9.06, 34.36], [-1.14, 9.66, 33.47], [1.23, 8.47, 33.47], [0.63, 7.29, 32.59], [1.82, 9.66, 32.59], [0.63, 10.25, 31.7], [-0.55, 7.88, 31.7], [2.41, 7.89, 30.81], [0.04, 9.06, 30.8], [-1.18, 9.65, 29.91], [1.26, 8.47, 29.9], [0.67, 7.3, 28.99], [1.78, 9.69, 29.01], [0.59, 10.21, 28.19], [-0.49, 7.93, 28.11], [-0.17, 9.21, 27.56], [-4.7, 5.51, 40.91], [3.56, 7.3, 40.56], [0.08, 0.16, 40.56], [-1.74, 2.55, 39.68], [0.64, 1.36, 39.68], [-0.56, 1.94, 38.78], [4.2, 5.53, 38.78], [-4.7, 5.51, 37.89], [4.78, 6.69, 37.89], [3.6, 7.29, 37.02], [0.04, 0.18, 37.02], [-1.74, 2.55, 36.13], [0.63, 1.36, 36.13], [-0.55, 1.95, 35.25], [4.19, 5.51, 35.25], [-4.7, 5.51, 34.36], [4.78, 6.69, 34.36], [3.6, 7.29, 33.47], [0.04, 0.18, 33.47], [-0.55, 10.84, 32.59], [0.63, 1.36, 32.59], [-0.55, 1.95, 31.7], [4.19, 5.51, 31.7], [-4.7, 5.5, 30.82], [4.78, 6.69, 30.83], [3.57, 7.32, 29.93], [0.04, 0.16, 29.97], [-0.59, 10.88, 29.06], [0.58, 1.33, 29.08], [-0.57, 1.89, 28.21], [4.23, 5.59, 28.18], [4.52, 6.85, 27.58], [-1.14, 6.69, 40.91], [1.19, 2.56, 40.56], [-2.29, 7.27, 40.56], [1.82, 3.73, 39.68], [-1.73, 8.47, 39.68], [2.99, 3.12, 38.78], [-4.1, 6.71, 38.78], [-1.14, 6.69, 37.89], [-3.51, 7.88, 37.89], [1.23, 2.55, 37.02], [-2.33, 7.29, 37.02], [1.82, 3.73, 36.13], [-1.74, 8.47, 36.13], [3.0, 3.14, 35.25], [-4.11, 6.69, 35.25], [-1.14, 6.69, 34.36], [-3.51, 7.88, 34.36], [1.23, 2.55, 33.47], [-2.33, 7.29, 33.47], [-2.92, 6.1, 32.59], [-1.74, 8.47, 32.59], [3.0, 3.14, 31.7], [-4.11, 6.69, 31.7], [-1.13, 6.7, 30.81], [-3.51, 7.88, 30.81], [1.21, 2.55, 29.93], [-2.32, 7.28, 29.92], [-2.92, 6.08, 29.05], [-1.73, 8.41, 29.01], [-2.97, 8.89, 28.04], [-4.13, 6.64, 28.23], [-3.85, 7.81, 27.55], [3.6, 4.32, 40.91], [0.0, 6.12, 40.56], [2.45, 4.9, 40.56], [0.63, 7.28, 39.68], [3.01, 6.1, 39.68], [1.81, 6.68, 38.78], [0.64, 4.34, 38.78], [3.6, 4.32, 37.89], [1.23, 5.51, 37.89], [0.04, 6.1, 37.02], [2.41, 4.92, 37.02], [0.63, 7.29, 36.13], [3.0, 6.1, 36.13], [1.82, 6.69, 35.25], [0.63, 4.32, 35.25], [3.6, 4.32, 34.36], [1.23, 5.51, 34.36], [0.04, 6.1, 33.47], [2.41, 4.92, 33.47], [1.82, 3.73, 32.59], [3.0, 6.1, 32.59], [1.82, 6.69, 31.7], [0.63, 4.32, 31.7], [3.59, 4.31, 30.81], [1.23, 5.52, 30.81], [0.05, 6.13, 29.93], [2.43, 4.9, 29.92], [1.74, 3.73, 29.04], [3.03, 6.11, 29.03], [1.83, 6.67, 28.08], [0.7, 4.43, 28.16], [1.62, 5.34, 27.51], [0.04, 3.14, 40.91], [-3.55, 4.93, 40.56], [-1.11, 3.71, 40.56], [-2.92, 6.1, 39.68], [-0.55, 4.92, 39.68], [-1.74, 5.49, 38.78], [-2.91, 3.16, 38.78], [0.04, 3.14, 37.89], [-2.33, 4.32, 37.89], [-3.51, 4.92, 37.02], [-1.14, 3.73, 37.02], [-2.92, 6.1, 36.13], [-0.55, 4.92, 36.13], [-1.74, 5.51, 35.25], [-2.92, 3.14, 35.25], [0.04, 3.14, 34.36], [-2.33, 4.32, 34.36], [-3.51, 4.92, 33.47], [-1.14, 3.73, 33.47], [-1.74, 2.55, 32.59], [-0.55, 4.92, 32.59], [-1.74, 5.51, 31.7], [-2.92, 3.14, 31.7], [0.04, 3.14, 30.82], [-2.33, 4.32, 30.81], [-3.52, 4.9, 29.93], [-1.12, 3.73, 29.92], [-1.66, 2.55, 29.05], [-0.5, 4.96, 29.04], [-1.74, 5.5, 28.2], [-2.89, 3.26, 28.02], [-2.08, 4.36, 27.46]], "largest_force_eV_per_A": 0.037}, "notes_on_the_results": {"warnings": ["BN's bare levels, and so the dipole, are those of its partly filled plane, and may be far from a real surface's. So may the line-up, where the crystals hardly bond."]}, "run_times": ["structure search with the learned potential PET-MAD and D3 (260 atoms): 1,870 s on 16 vCPUs (AMD EPYC).", "r²SCAN+rVV10 potentials and edges of a bulk crystal in our DFT code, 2 runs (2 to 10 atoms): 5 to 16 s each on 16 vCPUs (AMD EPYC, Intel Xeon).", "HSE06 band edges of a bulk crystal in our DFT code, 2 runs (2 to 10 atoms): 6 to 11 s each on 16 vCPUs (AMD EPYC).", "r²SCAN+rVV10 relaxation of a slab in our DFT code, 7 runs (100 to 260 atoms): 69 to 2,124 s each on 16 vCPUs (AMD EPYC, Intel Xeon).", "r²SCAN+rVV10 single point of a slab in our DFT code, 5 runs (100 to 260 atoms): 76 to 423 s each on 16 vCPUs (AMD EPYC, Intel Xeon)."]}